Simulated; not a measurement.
{"series": "Re in place of Ta at the dislocations of Ta", "what_changes": "the dislocation", "about": "These values are gathered from the members' own records, and the series may have further members that aren't given here. A pair of members is compared in the methods that have both. The methods disagree on it if two put it in opposite orders, each by more than any stated margin, and it's otherwise too close to tell if one is within that margin. Signs are counted likewise. A percentage is null where the mean size is within the margin. Agreement between methods doesn't show that they're right.", "quantities": [{"quantity": "the binding energy at the best place found, in eV (positive for attraction)", "methods_and_checks": ["Plane-wave PAW DFT, on periodic arrays of dislocations 1 to 4 nm apart. PBEsol relaxed the structures, or RPBE those of Fe, Co and Ni, and the other methods are single points. This kind of calculation narrowly missed its check against measurements. r²SCAN gave 9 of 13 bindings within a factor of 1.5 (median error 18%), while H in Al, N in Fe, O in Ta and Ag in Al were 36 to 70% too weak. Differences between like cases had 13 of 16 signs right, but a median error of 53%, where 50% was allowed. That covers only the hosts Al, Fe, Ni, Cu, Ag, Ta and W."], "members": [{"member": "1/2⟨111⟩ 71° mixed dislocation", "PBEsol": 0.07, "r²SCAN": 0.1, "RPBE": 0.1}, {"member": "1/2⟨111⟩ edge dislocation", "PBEsol": 0.07, "r²SCAN": 0.09, "RPBE": 0.11}, {"member": "1/2⟨111⟩ screw dislocation", "note": "Its record lists doubts.", "PBEsol": -0.04, "r²SCAN": -0.03, "RPBE": -0.02}, {"member": "⟨100⟩ edge dislocation", "PBEsol": 0.32, "r²SCAN": 0.34, "RPBE": 0.38}], "agreement": {"margin": 0.03, "all methods": {"on_each_member's_sign": {"agree": 3, "disagree": 0, "too_close_to_tell": 1}, "on_each_pair's_order": {"agree": 5, "disagree": 0, "too_close_to_tell": 1}}, "r²SCAN against PBEsol": {"on_each_member's_sign": {"agree": 3, "disagree": 0, "too_close_to_tell": 1}, "on_each_pair's_order": {"agree": 5, "disagree": 0, "too_close_to_tell": 1}, "mean_difference": 0.02, "mean_absolute_difference_as_percent_of_the_mean_size": 16.0, "mean_absolute_difference_in_changes_between_members_as_percent_of_their_mean_size": 5.6}, "RPBE against PBEsol": {"on_each_member's_sign": {"agree": 3, "disagree": 0, "too_close_to_tell": 1}, "on_each_pair's_order": {"agree": 5, "disagree": 0, "too_close_to_tell": 1}, "mean_difference": 0.0375, "mean_absolute_difference_as_percent_of_the_mean_size": 30.0, "mean_absolute_difference_in_changes_between_members_as_percent_of_their_mean_size": 12.0}}}]}